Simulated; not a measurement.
{"formula": "LiCa3P2H", "space_group": "Pnma", "property": "band gap", "method": {"name": "HSE06, without phonons or spin–orbit coupling, but for the values that name the coupling", "program": "dft", "known_error": "In our tests on 150 semiconductors to which it gave 1 to 4 eV, HSE06 missed the measured gap by 0.3 eV on average, and was up to about 1 eV too narrow in ionic ones."}, "notes": ["HSE06's band edges were sought on its k-mesh, at points where the ground state's bands lie at or near their edges, and where its own levels pointed to a narrower gap. So a place that symmetry doesn't fix is usually taken from those bands, and is only rough.", "Coordinates of k are in the reciprocal axes of the conventional cell."], "structure": {"cell": {"a": 11.145, "b": 4.163, "c": 11.678}, "sites": [["Li", "4c", 0.1325, 0.25, 0.1401], ["Ca", "4c", 0.0611, 0.25, 0.3792], ["Ca", "4c", 0.206, 0.25, 0.7015], ["Ca", "4c", 0.3666, 0.25, 0.4395], ["P", "4c", 0.3159, 0.25, 0.0151], ["P", "4c", 0.4794, 0.25, 0.675], ["H", "4c", 0.2396, 0.25, 0.2793]], "relaxed_in": "r²SCAN", "starting_structure": "a guess, made by putting other elements into another crystal's structure, and relaxing or resizing it with learned potentials"}, "values": {"band_gap_eV": 2.35, "gap_type": "indirect", "valence_top_at": "Γ", "conduction_bottom_at": "near k = (0, 0.44, 0)", "least_direct_gap_eV": 2.5, "least_direct_gap_at": "Γ", "band_gap_with_spin_orbit_eV": 2.35}, "ground_state": {"method": "r²SCAN", "program": "dft", "energy_above_hull_meV_per_atom": 0, "band_gap_eV": 1.93, "magnetic_order": "none"}, "notes_on_the_results": {"notes": ["Spin–orbit coupling doesn't change the gap in r²SCAN on this structure, and so is taken not to change HSE06's."]}, "run_times": {"this_property": ["HSE06 single point with band energies (28 atoms, 24 k-points, bands at 6 k-points): 18 s on 32 vCPUs (AMD EPYC).", "r²SCAN+SOC single point with band energies (28 atoms, 20 k-points, with a search for the band edges over many further k-points): 31 s on 16 vCPUs (AMD EPYC).", "Together these used 18 vCPU-minutes.", "Of these, the runs added for a study of the band edges with spin–orbit coupling (methods run: r²SCAN+SOC) used 8.3 vCPU-minutes.", "A calculation may also rest on runs that weren't added for it."]}}